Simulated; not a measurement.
{"series": "Ordered monolayers: R = benzyl; bare Rh(111); 4.60 molecules per nm²", "what_changes": "the head", "about": "These values are gathered from the members' own records, and the series may have further members that aren't given here. A pair of members is compared in the methods that have both. The methods disagree on it if two put it in opposite orders, each by more than any stated margin, and it's otherwise too close to tell if one is within that margin. Signs are counted likewise. A percentage is null where the mean size is within the margin. Agreement between methods doesn't show that they're right.", "quantities": [{"quantity": "the energy of the equation, per molecule, in eV", "methods_and_checks": ["Plane-wave PAW DFT in VASP 6.6.1, at 0 K with no vibrations. rev-vdW-DF2 relaxed the structures, and r²SCAN+rVV10, optB88-vdW and BEEF-vdW are single points on those. These calculations missed our marks against measured monolayers, as their changes of work function are off by 69 to 87%, mostly too negative, and their energies are unchecked. A second, harder search of 55 random layers found a packing over 0.1 eV lower for 3 of them, by up to 0.3 eV (16%). It moved their changes of work function, which depend strongly on the packing, by about 0.14 eV (12%) on average, and by up to 1.6 eV."], "members": [{"member": "R–COOH → RCOO* + ½ H₂", "note": "This layer is overcrowded: in rev-vdW-DF2 that of 3.22 per nm², at -1.95 eV a molecule, is lower even per area.", "rev-vdW-DF2": -1.15, "r²SCAN+rVV10": -1.4, "optB88-vdW": -1.41, "BEEF-vdW": -0.56}, {"member": "R–PO(OH)₂ → RPO₃H* + ½ H₂", "rev-vdW-DF2": -1.68, "r²SCAN+rVV10": -2.03, "optB88-vdW": -1.97, "BEEF-vdW": -0.86}, {"member": "R–SH → RS* + ½ H₂", "rev-vdW-DF2": -2.2, "r²SCAN+rVV10": -2.41, "optB88-vdW": -2.3, "BEEF-vdW": -1.63}], "agreement": {"margin": 0.1, "all methods": {"on_each_member's_sign": {"agree": 3, "disagree": 0}, "on_each_pair's_order": {"agree": 3, "disagree": 0}}, "r²SCAN+rVV10 against rev-vdW-DF2": {"on_each_member's_sign": {"agree": 3, "disagree": 0}, "on_each_pair's_order": {"agree": 3, "disagree": 0}, "mean_difference": -0.27, "mean_absolute_difference_as_percent_of_the_mean_size": 16.1, "mean_absolute_difference_in_changes_between_members_as_percent_of_their_mean_size": 13.3}, "optB88-vdW against rev-vdW-DF2": {"on_each_member's_sign": {"agree": 3, "disagree": 0}, "on_each_pair's_order": {"agree": 3, "disagree": 0}, "mean_difference": -0.217, "mean_absolute_difference_as_percent_of_the_mean_size": 12.9, "mean_absolute_difference_in_changes_between_members_as_percent_of_their_mean_size": 18.1}, "BEEF-vdW against rev-vdW-DF2": {"on_each_member's_sign": {"agree": 3, "disagree": 0}, "on_each_pair's_order": {"agree": 3, "disagree": 0}, "mean_difference": 0.66, "mean_absolute_difference_as_percent_of_the_mean_size": 39.4, "mean_absolute_difference_in_changes_between_members_as_percent_of_their_mean_size": 23.8}}}, {"quantity": "the change of work function, in eV", "methods_and_checks": ["Plane-wave PAW DFT in VASP 6.6.1, at 0 K with no vibrations. rev-vdW-DF2 relaxed the structures, and r²SCAN+rVV10, optB88-vdW and BEEF-vdW are single points on those. These calculations missed our marks against measured monolayers, as their changes of work function are off by 69 to 87%, mostly too negative, and their energies are unchecked. A second, harder search of 55 random layers found a packing over 0.1 eV lower for 3 of them, by up to 0.3 eV (16%). It moved their changes of work function, which depend strongly on the packing, by about 0.14 eV (12%) on average, and by up to 1.6 eV."], "members": [{"member": "R–COOH → RCOO* + ½ H₂", "note": "This layer is overcrowded: in rev-vdW-DF2 that of 3.22 per nm², at -1.95 eV a molecule, is lower even per area.", "rev-vdW-DF2": -1.49, "r²SCAN+rVV10": -1.43, "optB88-vdW": -1.44, "BEEF-vdW": -1.29}, {"member": "R–PO(OH)₂ → RPO₃H* + ½ H₂", "rev-vdW-DF2": -1.87, "r²SCAN+rVV10": -1.77, "optB88-vdW": -1.82, "BEEF-vdW": -1.64}, {"member": "R–SH → RS* + ½ H₂", "rev-vdW-DF2": -1.63, "r²SCAN+rVV10": -1.56, "optB88-vdW": -1.59, "BEEF-vdW": -1.44}], "agreement": {"margin": 0.3, "all methods": {"on_each_member's_sign": {"agree": 3, "disagree": 0}, "on_each_pair's_order": {"agree": 1, "disagree": 0, "too_close_to_tell": 2}}, "r²SCAN+rVV10 against rev-vdW-DF2": {"on_each_member's_sign": {"agree": 3, "disagree": 0}, "on_each_pair's_order": {"agree": 1, "disagree": 0, "too_close_to_tell": 2}, "mean_difference": 0.0767, "mean_absolute_difference_as_percent_of_the_mean_size": 4.6, "mean_absolute_difference_in_changes_between_members_as_percent_of_their_mean_size": null}, "optB88-vdW against rev-vdW-DF2": {"on_each_member's_sign": {"agree": 3, "disagree": 0}, "on_each_pair's_order": {"agree": 1, "disagree": 0, "too_close_to_tell": 2}, "mean_difference": 0.0467, "mean_absolute_difference_as_percent_of_the_mean_size": 2.8, "mean_absolute_difference_in_changes_between_members_as_percent_of_their_mean_size": null}, "BEEF-vdW against rev-vdW-DF2": {"on_each_member's_sign": {"agree": 3, "disagree": 0}, "on_each_pair's_order": {"agree": 1, "disagree": 0, "too_close_to_tell": 2}, "mean_difference": 0.207, "mean_absolute_difference_as_percent_of_the_mean_size": 12.4, "mean_absolute_difference_in_changes_between_members_as_percent_of_their_mean_size": null}}}]}